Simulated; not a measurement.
{"material": "Fm-3m LaTe(100) on P4₁2₁2 SiO₂(001)", "family": "metals on semiconductors and insulators", "design": {"substrate": "SiO2 P4_12_12", "film": "LaTe", "fit": 1}, "method": "One abrupt interface between two stoichiometric slabs in vacuum, at 0 K, with the film strained to the substrate. Indices are on the axes of each space group's standard setting. Each crystal was relaxed beforehand in r²SCAN+rVV10 in VASP. The learned potential PET-MAD ranked its faces and endings, and with D3 chose the arrangement, and but for magnetic metals and some other magnets set the film's thinning and inner displacements and each slab's far face, which DFT holds as they are. r²SCAN+rVV10 in our DFT code (PAW, 480 eV, dipole correction) relaxed up to 6 Å on each side of the interface, and the same atoms of each slab alone, for up to three pairs of endings. The values are those of the pair with the highest work of separation less the cost of its two cuts, which is the potential's less what the bare slabs gain in DFT. That pair's bare substrate is then looked up in a table, made once beforehand, of the slabs that this library's calculations relaxed for the same cut of that face. The lowest in the same cell and on the same k-mesh is taken, unless one on another mesh, or in a smaller cell that tiles this one, is clearly lower. Any with more paired anions is passed over. The table's slab is run as it stands, in this cell and on this k-mesh, and here it's 0.98 J/m² lower than the search's own. So the work of separation, the substrate's bare levels and the dipole are that slab's. The bare film is the search's own, and may not be its lowest. The field that carries the joined cell's band edges to the interface is still fitted with the search's own slab. Band edges are those of the unstrained bulk crystals in HSE06, plus any spin–orbit shift, lined up by the atoms' potentials in each slab's middle, and followed to the interface along any field there.", "check_against_measurements": {"summary": "The barriers were compared with published measurements on 249 pairs, whatever face was measured and with a pair's two barriers related by its measured gap, and were 0.45 eV off for electrons and 0.53 for holes (root mean square), with the largest misses on wide gaps. Their differences between two substrates under one metal beat predicting none, though for electrons only narrowly without the gaps of over 5 eV, but those between two metals on one substrate didn't: they were 0.44 eV off against 0.38, though 70% of those measured at 0.2 eV or more had the right sign. The works were compared with those of 62 pairs, mostly from liquid drops on ceramics or glass and then raised by 28% (the median by which the solid metals' calculated surface energies exceed their liquids' measured surface tensions), and were 0.76 J/m² too high on average, most of all on nitrides, SiC and diamond, and their differences were worse than predicting none (1.04 against 0.54 J/m²). The dipole is unchecked. Where two metals' barriers were calculated to differ by 0.65 eV or more, the measured difference was typically a third of that, so a ranking of metals is the calculation's, and may not hold in real contacts. The 25 electron barriers that were calculated at 0.6 eV or less, with 1.5 eV or more for holes, were 0.5 eV too low on average. About a fifth of the library was added after this comparison: most of its magnets, ordered alloys and semimetals, every crystal of over 24 atoms, and those with Pr, Nd or a noble gas. Eleven electron barriers with those metals, seven of them Cr's, were then 0.77 eV off, or 0.43 without Cr on BN, which was 2.2 eV too low. Three more were stopped unfinished.", "properties": {"electron barrier": {"bar": "missed, with an error in a change of substrate of 0.63 eV, against a bar of 0.40 and 1.31 for predicting no change", "least_change_taken_as_resolved": "0.65 eV"}, "hole barrier": {"bar": "missed, with an error in a change of substrate of 0.80 eV, against a bar of 0.40 and 1.71 for predicting no change", "least_change_taken_as_resolved": "0.8 eV"}}, "failed": {"a barrier's change between two metals on one substrate": "an error of 0.44 eV, against a bar of 0.40 and 0.38 for predicting no change", "work of separation": "an error in a change of 1.04 J/m², against a bar of 0.45 and 0.54 for predicting no change"}}, "known_limit": "Against measurements of liquid metals on crystals with a gap, this method's works of separation did worse than predicting no change. They are those of ideal, clean faces, and can be many times the measured ones, above all on diamond, SiC and nitrides.", "warnings": ["Nothing tests how far the two crystals would react in time, or whether this interface could be grown. Other faces, endings or oxygen contents can give very different values."], "caution": "Some of these results are doubtful; see the notes after them.", "substrate": {"formula": "SiO2", "space_group": "P4_12_12", "lattice_lengths_A": [4.954, 4.954, 6.855], "face": "(001)", "cells_in_the_ending": 1, "outer_planes_before_relaxing": "O, Si at 1.3 Å, O at 1.7 Å, O at 2.5 Å", "on_the_relaxed_bare_face": "each element's outermost atom lies at a depth of 0.0 Å for O and 1.2 Å for Si", "hse06_gap_eV": 7.56, "r2scan_rvv10_gap_without_spin_orbit_coupling_eV": 6.27, "spin_orbit_coupling_included": false, "bare_ionisation_energy_eV": 9.43, "bare_electron_affinity_eV": 1.87}, "film": {"formula": "LaTe", "space_group": "Fm-3m", "lattice_lengths_A": [6.466, 6.466, 6.466], "face": "(100)", "cells_in_the_ending": 1, "outer_planes_before_relaxing": "LaTe, LaTe at 3.2 Å", "on_the_relaxed_bare_face": "each element's outermost atom lies at a depth of 0.0 Å for Te and 0.6 Å for La", "note": "The lattice lengths are the unstrained crystal's, and the bare levels the strained film's.", "bare_work_function_eV": 3.06}, "fit": "5 cells of LaTe(100) on 4 of SiO₂(001), with [031] along [100], in 98.2 Å² and 172 atoms; the film is strained by −3.1% and −3.1% in the plane and +0.8% along its normal", "values": {"electron_barrier_eV": 1.64, "hole_barrier_eV": 5.92, "work_of_separation_J_per_m2": 0.64, "shortest_distance_across_A": 2.2, "interface_dipole_eV": -0.44}, "standard_errors": {}, "definitions": {"electron_barrier_eV": "The substrate's conduction edge less the Fermi level.", "hole_barrier_eV": "The Fermi level less the substrate's valence edge.", "work_of_separation_J_per_m2": "The energy to part the interface into two relaxed slabs, with the film still strained.", "shortest_distance_across_A": "The shortest distance between an atom of the substrate and one of the film.", "interface_dipole_eV": "How far joining raises the film's levels against the substrate's, from where a common vacuum level puts them."}, "search": ["the learned potential PET-MAD, with D3's dispersion, relaxed 32 placings of 2 pairs of endings, and has a work of separation of 1.81 J/m² for this one, against its own bare slabs", "SiO₂ ends, before relaxing and in one cell of its face, in O, Si at 1.3 Å, O at 1.7 Å, O at 2.5 Å", "LaTe ends, before relaxing and in one cell of its face, in LaTe, LaTe at 3.2 Å"], "other_endings": ["with SiO₂ ending in O, Si at 0.4 Å, O at 0.9 Å, O at 1.7 Å, the search's own cells rank 0.42 J/m² behind in the same DFT, and that pair was taken no further"], "bonding": "shortest distance across 2.20 Å (La–O, the film's atom first); contacts within 1.17 times their covalent radii and 0.7 Å of both atoms' shortest: La–O 7.1 per nm² at 2.20–2.92 Å, La–Si 1.0 per nm² at 3.40 Å", "structure": {"cell_A": [[9.907, 0.0, 0.0], [0.0, 9.907, 0.0], [0.0, 0.0, 44.8]], "symbols": "O Si O O Si O O Si O O Si O O Si O O Si O O Si O O Si O O Si O O Si O O Si O O Si O O Si O O Si O O Si O O Si O O Si O O Si O O Si O O Si O O Si O O Si O O Si O O Si O O Si O O Si O O Si O O Si O O Si O O Si O O Si O O Si O O Si O O Si O O Si O O Si O O Si O O Si O O Si O O Si O O Si O O Si O O Si O O Si O La Te La Te La Te La Te La Te La Te La Te La Te La Te La Te La Te La Te La Te La Te La Te La Te La Te La Te La Te La Te", "substrate_atoms": 132, "positions_from_the_learned_potential_A": [[3.04, 1.3, 6.75], [1.91, 0.94, 7.68], [1.26, 4.46, 7.97], [1.22, 1.94, 8.75], [1.5, 3.45, 9.22], [3.04, 3.63, 9.69], [0.56, 3.79, 10.48], [3.99, 3.99, 10.95], [3.77, 0.57, 11.39], [3.65, 3.05, 12.21], [3.44, 1.51, 12.66], [1.91, 1.3, 13.11], [4.38, 1.17, 13.93], [0.96, 0.96, 14.38], [1.17, 4.38, 14.83], [1.3, 1.91, 15.64], [1.51, 3.44, 16.09], [3.05, 3.65, 16.54], [0.57, 3.78, 17.36], [3.99, 3.99, 17.81], [3.78, 0.57, 18.26], [3.65, 3.05, 19.07], [3.44, 1.51, 19.52], [1.95, 1.3, 20.1], [4.41, 1.14, 20.78], [0.98, 1.01, 21.35], [0.96, 4.38, 21.64], [1.27, 2.0, 22.62], [1.36, 3.57, 22.97], [2.85, 4.03, 23.37], [0.35, 3.91, 24.23], [3.97, 4.81, 24.25], [3.89, 4.17, 25.77], [3.04, 6.25, 6.75], [1.91, 5.9, 7.68], [1.26, 9.41, 7.97], [1.22, 6.89, 8.75], [1.5, 8.41, 9.22], [3.04, 8.59, 9.69], [0.56, 8.74, 10.48], [3.99, 8.94, 10.95], [3.77, 5.52, 11.39], [3.65, 8.0, 12.21], [3.44, 6.47, 12.66], [1.91, 6.26, 13.11], [4.38, 6.13, 13.93], [0.96, 5.92, 14.38], [1.17, 9.34, 14.83], [1.3, 6.86, 15.64], [1.51, 8.39, 16.09], [3.05, 8.6, 16.54], [0.57, 8.73, 17.36], [3.99, 8.94, 17.81], [3.78, 5.52, 18.26], [3.65, 8.0, 19.07], [3.44, 6.47, 19.52], [1.9, 6.22, 19.96], [4.36, 6.21, 20.83], [0.91, 5.93, 21.18], [1.24, 9.44, 21.97], [1.3, 6.85, 22.44], [1.5, 8.31, 23.07], [2.98, 8.28, 23.69], [0.48, 8.51, 24.38], [4.03, 7.29, 24.46], [3.78, 7.33, 26.04], [8.0, 1.3, 6.75], [6.86, 0.94, 7.68], [6.21, 4.46, 7.97], [6.18, 1.94, 8.75], [6.46, 3.45, 9.22], [7.99, 3.63, 9.69], [5.51, 3.79, 10.48], [8.94, 3.99, 10.95], [8.72, 0.57, 11.39], [8.6, 3.05, 12.21], [8.39, 1.51, 12.66], [6.86, 1.3, 13.11], [9.34, 1.17, 13.93], [5.92, 0.96, 14.38], [6.13, 4.38, 14.83], [6.26, 1.91, 15.64], [6.47, 3.44, 16.09], [8.0, 3.65, 16.54], [5.52, 3.78, 17.36], [8.94, 3.99, 17.81], [8.73, 0.57, 18.26], [8.6, 3.05, 19.07], [8.39, 1.51, 19.52], [6.9, 1.23, 20.08], [9.38, 1.19, 20.8], [5.91, 0.9, 21.3], [6.03, 4.31, 21.31], [6.2, 1.95, 22.55], [6.42, 3.54, 22.65], [7.93, 3.86, 23.1], [5.46, 4.06, 23.9], [8.78, 4.64, 24.24], [7.91, 4.51, 25.62], [8.0, 6.25, 6.75], [6.86, 5.9, 7.68], [6.21, 9.41, 7.97], [6.18, 6.89, 8.75], [6.46, 8.41, 9.22], [7.99, 8.59, 9.69], [5.51, 8.74, 10.48], [8.94, 8.94, 10.95], [8.72, 5.52, 11.39], [8.6, 8.0, 12.21], [8.39, 6.47, 12.66], [6.86, 6.26, 13.11], [9.34, 6.13, 13.93], [5.92, 5.92, 14.38], [6.13, 9.34, 14.83], [6.26, 6.86, 15.64], [6.47, 8.39, 16.09], [8.0, 8.6, 16.54], [5.52, 8.73, 17.36], [8.94, 8.94, 17.81], [8.73, 5.52, 18.26], [8.6, 8.0, 19.07], [8.39, 6.47, 19.52], [6.81, 6.27, 19.76], [9.26, 6.18, 20.83], [5.92, 5.91, 21.03], [6.12, 9.33, 21.92], [6.5, 6.72, 22.3], [6.51, 8.19, 22.99], [7.95, 8.5, 23.65], [5.45, 8.04, 24.2], [8.91, 7.68, 24.73], [9.05, 6.21, 23.97], [3.47, 1.08, 37.56], [4.46, 8.02, 38.05], [4.46, 8.03, 34.67], [3.47, 1.09, 34.46], [3.46, 1.1, 31.28], [4.46, 8.04, 31.28], [4.46, 8.07, 27.96], [3.42, 1.12, 27.62], [5.45, 5.05, 37.56], [6.44, 2.08, 38.05], [6.44, 2.08, 34.67], [5.45, 5.06, 34.46], [5.45, 5.04, 31.45], [6.43, 2.08, 31.31], [6.05, 3.08, 26.12], [5.53, 5.04, 28.36], [9.42, 3.07, 37.56], [0.5, 0.1, 38.05], [0.5, 0.1, 34.67], [9.41, 3.07, 34.46], [9.4, 3.04, 31.27], [0.51, 0.1, 31.3], [0.37, 9.7, 26.68], [9.42, 2.81, 27.93], [1.49, 7.03, 37.56], [2.48, 4.06, 38.05], [2.48, 4.07, 34.67], [1.49, 7.04, 34.46], [1.48, 7.04, 31.38], [2.47, 4.06, 31.1], [2.49, 4.15, 27.64], [1.34, 7.12, 28.18], [7.43, 9.01, 37.56], [8.43, 6.04, 38.05], [8.42, 6.05, 34.67], [7.43, 9.02, 34.46], [7.45, 9.03, 31.3], [8.42, 6.03, 31.16], [8.38, 6.05, 27.48], [7.43, 9.21, 28.02]], "relaxed_positions_A": [[3.04, 1.3, 6.75], [1.91, 0.94, 7.68], [1.26, 4.46, 7.97], [1.22, 1.94, 8.75], [1.5, 3.45, 9.22], [3.04, 3.63, 9.69], [0.56, 3.79, 10.48], [3.99, 3.99, 10.95], [3.77, 0.57, 11.39], [3.65, 3.05, 12.21], [3.44, 1.51, 12.66], [1.91, 1.3, 13.11], [4.38, 1.17, 13.93], [0.96, 0.96, 14.38], [1.17, 4.38, 14.83], [1.3, 1.91, 15.64], [1.51, 3.44, 16.09], [3.05, 3.65, 16.54], [0.57, 3.78, 17.36], [3.99, 3.99, 17.81], [3.78, 0.57, 18.26], [3.65, 3.05, 19.07], [3.44, 1.51, 19.52], [1.94, 1.32, 20.06], [4.42, 1.14, 20.76], [0.99, 1.04, 21.35], [1.0, 4.4, 21.64], [1.3, 2.04, 22.6], [1.38, 3.61, 23.0], [2.88, 4.07, 23.39], [0.36, 3.93, 24.23], [4.01, 4.79, 24.33], [3.84, 4.23, 25.83], [3.04, 6.25, 6.75], [1.91, 5.9, 7.68], [1.26, 9.41, 7.97], [1.22, 6.89, 8.75], [1.5, 8.41, 9.22], [3.04, 8.59, 9.69], [0.56, 8.74, 10.48], [3.99, 8.94, 10.95], [3.77, 5.52, 11.39], [3.65, 8.0, 12.21], [3.44, 6.47, 12.66], [1.91, 6.26, 13.11], [4.38, 6.13, 13.93], [0.96, 5.92, 14.38], [1.17, 9.34, 14.83], [1.3, 6.86, 15.64], [1.51, 8.39, 16.09], [3.05, 8.6, 16.54], [0.57, 8.73, 17.36], [3.99, 8.94, 17.81], [3.78, 5.52, 18.26], [3.65, 8.0, 19.07], [3.44, 6.47, 19.52], [1.89, 6.21, 19.92], [4.37, 6.2, 20.81], [0.92, 5.93, 21.18], [1.29, 9.47, 21.94], [1.32, 6.89, 22.39], [1.56, 8.33, 23.05], [3.1, 8.26, 23.55], [0.57, 8.53, 24.35], [4.07, 7.29, 24.45], [3.71, 7.44, 25.99], [8.0, 1.3, 6.75], [6.86, 0.94, 7.68], [6.21, 4.46, 7.97], [6.18, 1.94, 8.75], [6.46, 3.45, 9.22], [7.99, 3.63, 9.69], [5.51, 3.79, 10.48], [8.94, 3.99, 10.95], [8.72, 0.57, 11.39], [8.6, 3.05, 12.21], [8.39, 1.51, 12.66], [6.86, 1.3, 13.11], [9.34, 1.17, 13.93], [5.92, 0.96, 14.38], [6.13, 4.38, 14.83], [6.26, 1.91, 15.64], [6.47, 3.44, 16.09], [8.0, 3.65, 16.54], [5.52, 3.78, 17.36], [8.94, 3.99, 17.81], [8.73, 0.57, 18.26], [8.6, 3.05, 19.07], [8.39, 1.51, 19.52], [6.9, 1.22, 20.05], [9.38, 1.19, 20.78], [5.92, 0.92, 21.31], [6.03, 4.32, 21.36], [6.24, 1.96, 22.52], [6.43, 3.55, 22.72], [7.96, 3.88, 23.1], [5.47, 4.02, 23.97], [8.79, 4.68, 24.26], [7.91, 4.62, 25.61], [8.0, 6.25, 6.75], [6.86, 5.9, 7.68], [6.21, 9.41, 7.97], [6.18, 6.89, 8.75], [6.46, 8.41, 9.22], [7.99, 8.59, 9.69], [5.51, 8.74, 10.48], [8.94, 8.94, 10.95], [8.72, 5.52, 11.39], [8.6, 8.0, 12.21], [8.39, 6.47, 12.66], [6.86, 6.26, 13.11], [9.34, 6.13, 13.93], [5.92, 5.92, 14.38], [6.13, 9.34, 14.83], [6.26, 6.86, 15.64], [6.47, 8.39, 16.09], [8.0, 8.6, 16.54], [5.52, 8.73, 17.36], [8.94, 8.94, 17.81], [8.73, 5.52, 18.26], [8.6, 8.0, 19.07], [8.39, 6.47, 19.52], [6.81, 6.25, 19.75], [9.28, 6.17, 20.8], [5.94, 5.9, 21.05], [6.1, 9.34, 21.91], [6.53, 6.75, 22.27], [6.55, 8.21, 22.99], [8.01, 8.55, 23.58], [5.52, 8.01, 24.22], [8.98, 7.72, 24.66], [9.1, 6.23, 23.91], [3.4, 1.26, 37.54], [4.39, 8.2, 38.03], [4.39, 8.2, 34.65], [3.4, 1.27, 34.44], [3.39, 1.3, 31.22], [4.39, 8.22, 31.29], [4.34, 8.22, 27.95], [3.35, 1.29, 27.79], [5.38, 5.22, 37.54], [6.37, 2.25, 38.03], [6.37, 2.26, 34.65], [5.38, 5.23, 34.44], [5.37, 5.24, 31.42], [6.35, 2.27, 31.26], [6.19, 3.06, 26.44], [5.47, 5.28, 28.34], [9.34, 3.24, 37.54], [0.43, 0.27, 38.03], [0.43, 0.28, 34.65], [9.34, 3.25, 34.44], [9.31, 3.24, 31.23], [0.43, 0.29, 31.19], [0.36, 9.95, 26.9], [9.35, 3.04, 27.96], [1.42, 7.2, 37.54], [2.41, 4.23, 38.03], [2.41, 4.24, 34.65], [1.42, 7.21, 34.44], [1.4, 7.24, 31.34], [2.39, 4.26, 31.14], [2.45, 4.32, 27.7], [1.27, 7.26, 28.14], [7.36, 9.19, 37.54], [8.35, 6.21, 38.03], [8.35, 6.22, 34.65], [7.36, 9.19, 34.44], [7.37, 9.24, 31.22], [8.34, 6.24, 31.14], [8.3, 6.27, 27.48], [7.28, 9.49, 27.84]], "largest_force_eV_per_A": 0.077}, "notes_on_the_results": {"warnings": ["The joined cell has rearranged, moving an atom of O in SiO₂ by 2.7 Å and an atom of La in LaTe by 1.8 Å, and another search could end elsewhere.", "Alone, the slab of SiO₂ has rearranged, moving an atom of O by 2.6 Å. Its bare levels are that slab's, and the work is measured against it.", "The method joins the film to the table's slab again only where under 0.5 J/m² of work is left, so this joined cell is the search's own, and may not be the lowest. A lower one would have a higher work, and could have another line-up and dipole.", "The comparison with measurements had each search's own bare slabs and joined cell, so it doesn't test a work that is found this way."]}, "run_times": ["structure search with the learned potential PET-MAD and D3 (172 atoms): 559 s on 16 vCPUs (AMD EPYC).", "r²SCAN+rVV10 potentials and edges of a bulk crystal in our DFT code (12 atoms): 4 s on 16 vCPUs (AMD EPYC).", "HSE06 band edges of a bulk crystal in our DFT code (12 atoms): 8 s on 16 vCPUs (AMD EPYC).", "r²SCAN+rVV10 relaxation of a slab in our DFT code, 5 runs (40 to 172 atoms): 58 to 1,765 s each on 16 vCPUs (AMD EPYC, Intel Xeon).", "r²SCAN+rVV10 single point of a slab in our DFT code, 5 runs (40 to 172 atoms): 100 to 587 s each on 16 vCPUs (Intel Xeon).", "r²SCAN+rVV10 single point of the table's slab in our DFT code (132 atoms): 222 s on 16 vCPUs (Intel Xeon).", "HSE06 band edges of SiO₂, at listed points and over the zone, in our DFT code (12 atoms): 13 s on 16 vCPUs (AMD EPYC)."]}